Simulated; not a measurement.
{"series": "Diffusion of P in place of Si, with one Si vacancy, along grain boundaries of NiSi (MnP type)", "what_changes": "the boundary", "about": "These values are gathered from the members' own records, and the series may have further members that aren't given here. A pair of members is compared in the methods that have both. The methods disagree on it if two put it in opposite orders, each by more than any stated margin, and it's otherwise too close to tell if one is within that margin. Signs are counted likewise. A percentage is null where the mean size is within the margin. Agreement between methods doesn't show that they're right.", "quantities": [{"quantity": "migration barrier in the easiest direction, in eV", "methods_and_checks": ["r²SCAN forms and saddles in the DFT code, from a learned potential's search, with the other methods as single points on those structures, scaled to their own lattices. They're at 0 K, with one defect in a small periodic cell. Each migration barrier counts from the lowest state in its own cell, so a boundary that binds the mover can have a higher one than the crystal and still carry more. A migration barrier leaves out the cost of forming the defect. Antisites weren't sought beside a guest, while one of the host's own defects stands for any small group that was found with that atom less or more. Too few measurements could be compared to pass or fail our migration barriers in conducting compounds. The mean error of r²SCAN was 1.56 eV for 3 loosely measured activation energies of guests in films of TiN (205% of their size, with all of ours too high). Such measurements disagree widely, and a film may have open gaps between its grains."], "members": [{"member": "(011) twin boundary", "r²SCAN": 1.56, "PBEsol": 1.6, "RPBE": 1.41}, {"member": "(101) twin boundary", "r²SCAN": 1.35, "PBEsol": 1.36, "RPBE": 1.22}, {"member": "(110) twin boundary", "r²SCAN": 1.86, "PBEsol": 1.88, "RPBE": 1.71}, {"member": "(111) twin boundary", "note": "At the boundary a lone Si vacancy's lowest route passes through antisites in r²SCAN. Those weren't sought systematically beside the guest, so the guest's barrier may be too high, and its values don't compare with that vacancy's.", "r²SCAN": 1.99, "PBEsol": 2.39, "RPBE": 1.88}], "agreement": {"margin": 0.05, "all methods": {"on_each_member's_sign": {"agree": 4, "disagree": 0}, "on_each_pair's_order": {"agree": 6, "disagree": 0}}, "PBEsol against r²SCAN": {"on_each_member's_sign": {"agree": 4, "disagree": 0}, "on_each_pair's_order": {"agree": 6, "disagree": 0}, "mean_difference": 0.117, "mean_absolute_difference_as_percent_of_the_mean_size": 7.0, "mean_absolute_difference_in_changes_between_members_as_percent_of_their_mean_size": 53.6}, "RPBE against r²SCAN": {"on_each_member's_sign": {"agree": 4, "disagree": 0}, "on_each_pair's_order": {"agree": 6, "disagree": 0}, "mean_difference": -0.135, "mean_absolute_difference_as_percent_of_the_mean_size": 8.0, "mean_absolute_difference_in_changes_between_members_as_percent_of_their_mean_size": 6.3}}}, {"quantity": "segregation energy of the lowest state, in eV (negative where it's bound)", "methods_and_checks": ["r²SCAN forms and saddles in the DFT code, from a learned potential's search, with the other methods as single points on those structures, scaled to their own lattices. They're at 0 K, with one defect in a small periodic cell. Each migration barrier counts from the lowest state in its own cell, so a boundary that binds the mover can have a higher one than the crystal and still carry more. A migration barrier leaves out the cost of forming the defect. Antisites weren't sought beside a guest, while one of the host's own defects stands for any small group that was found with that atom less or more. Too few measurements could be compared to pass or fail our migration barriers in conducting compounds. The mean error of r²SCAN was 1.56 eV for 3 loosely measured activation energies of guests in films of TiN (205% of their size, with all of ours too high). Such measurements disagree widely, and a film may have open gaps between its grains. "], "members": [{"member": "(011) twin boundary", "r²SCAN": -0.28, "PBEsol": -0.31, "RPBE": -0.25}, {"member": "(101) twin boundary", "r²SCAN": -0.1, "PBEsol": -0.05, "RPBE": -0.07}, {"member": "(110) twin boundary", "r²SCAN": -0.73, "PBEsol": -0.77, "RPBE": -0.66}, {"member": "(111) twin boundary", "note": "At the boundary a lone Si vacancy's lowest route passes through antisites in r²SCAN. Those weren't sought systematically beside the guest, so the guest's barrier may be too high, and its values don't compare with that vacancy's.", "r²SCAN": -0.42, "PBEsol": -0.77, "RPBE": -0.43}], "agreement": {"margin": 0.05, "all methods": {"on_each_member's_sign": {"agree": 3, "disagree": 0, "too_close_to_tell": 1}, "on_each_pair's_order": {"agree": 5, "disagree": 0, "too_close_to_tell": 1}}, "PBEsol against r²SCAN": {"on_each_member's_sign": {"agree": 3, "disagree": 0, "too_close_to_tell": 1}, "on_each_pair's_order": {"agree": 5, "disagree": 0, "too_close_to_tell": 1}, "mean_difference": -0.0925, "mean_absolute_difference_as_percent_of_the_mean_size": 30.7, "mean_absolute_difference_in_changes_between_members_as_percent_of_their_mean_size": 59.6}, "RPBE against r²SCAN": {"on_each_member's_sign": {"agree": 4, "disagree": 0}, "on_each_pair's_order": {"agree": 6, "disagree": 0}, "mean_difference": 0.03, "mean_absolute_difference_as_percent_of_the_mean_size": 9.2, "mean_absolute_difference_in_changes_between_members_as_percent_of_their_mean_size": 11.8}}}, {"quantity": "migration barrier in the easiest direction less the perfect crystal's, in eV", "methods_and_checks": ["r²SCAN forms and saddles in the DFT code, from a learned potential's search, with the other methods as single points on those structures, scaled to their own lattices. They're at 0 K, with one defect in a small periodic cell. Each migration barrier counts from the lowest state in its own cell, so a boundary that binds the mover can have a higher one than the crystal and still carry more. A migration barrier leaves out the cost of forming the defect. Antisites weren't sought beside a guest, while one of the host's own defects stands for any small group that was found with that atom less or more. Too few measurements could be compared to pass or fail our migration barriers in conducting compounds. The mean error of r²SCAN was 1.56 eV for 3 loosely measured activation energies of guests in films of TiN (205% of their size, with all of ours too high). Such measurements disagree widely, and a film may have open gaps between its grains."], "members": [{"member": "(011) twin boundary", "r²SCAN": 0.08, "PBEsol": 0.03, "RPBE": 0.03}, {"member": "(101) twin boundary", "r²SCAN": -0.13, "PBEsol": -0.21, "RPBE": -0.16}, {"member": "(110) twin boundary", "r²SCAN": 0.38, "PBEsol": 0.3, "RPBE": 0.33}, {"member": "(111) twin boundary", "note": "At the boundary a lone Si vacancy's lowest route passes through antisites in r²SCAN. Those weren't sought systematically beside the guest, so the guest's barrier may be too high, and its values don't compare with that vacancy's.", "r²SCAN": 0.51, "PBEsol": 0.81, "RPBE": 0.5}], "agreement": {"margin": 0.05, "all methods": {"on_each_member's_sign": {"agree": 3, "disagree": 0, "too_close_to_tell": 1}, "on_each_pair's_order": {"agree": 6, "disagree": 0}}, "PBEsol against r²SCAN": {"on_each_member's_sign": {"agree": 3, "disagree": 0, "too_close_to_tell": 1}, "on_each_pair's_order": {"agree": 6, "disagree": 0}, "mean_difference": 0.0225, "mean_absolute_difference_as_percent_of_the_mean_size": 46.4, "mean_absolute_difference_in_changes_between_members_as_percent_of_their_mean_size": 52.7}, "RPBE against r²SCAN": {"on_each_member's_sign": {"agree": 3, "disagree": 0, "too_close_to_tell": 1}, "on_each_pair's_order": {"agree": 6, "disagree": 0}, "mean_difference": -0.035, "mean_absolute_difference_as_percent_of_the_mean_size": 12.7, "mean_absolute_difference_in_changes_between_members_as_percent_of_their_mean_size": 6.3}}}, {"quantity": "activation energy of that mover's dilute flux in the easiest direction less the perfect crystal's, in eV (with the segregation energy counted)", "methods_and_checks": ["r²SCAN forms and saddles in the DFT code, from a learned potential's search, with the other methods as single points on those structures, scaled to their own lattices. They're at 0 K, with one defect in a small periodic cell. Each migration barrier counts from the lowest state in its own cell, so a boundary that binds the mover can have a higher one than the crystal and still carry more. A migration barrier leaves out the cost of forming the defect. Antisites weren't sought beside a guest, while one of the host's own defects stands for any small group that was found with that atom less or more. Too few measurements could be compared to pass or fail our migration barriers in conducting compounds. The mean error of r²SCAN was 1.56 eV for 3 loosely measured activation energies of guests in films of TiN (205% of their size, with all of ours too high). Such measurements disagree widely, and a film may have open gaps between its grains. "], "members": [{"member": "(011) twin boundary", "r²SCAN": -0.2, "PBEsol": -0.29, "RPBE": -0.23}, {"member": "(101) twin boundary", "r²SCAN": -0.23, "PBEsol": -0.26, "RPBE": -0.23}, {"member": "(110) twin boundary", "r²SCAN": -0.35, "PBEsol": -0.48, "RPBE": -0.33}, {"member": "(111) twin boundary", "note": "At the boundary a lone Si vacancy's lowest route passes through antisites in r²SCAN. Those weren't sought systematically beside the guest, so the guest's barrier may be too high, and its values don't compare with that vacancy's.", "r²SCAN": 0.08, "PBEsol": 0.05, "RPBE": 0.07}], "agreement": {"margin": 0.05, "all methods": {"on_each_member's_sign": {"agree": 3, "disagree": 0, "too_close_to_tell": 1}, "on_each_pair's_order": {"agree": 5, "disagree": 0, "too_close_to_tell": 1}}, "PBEsol against r²SCAN": {"on_each_member's_sign": {"agree": 3, "disagree": 0, "too_close_to_tell": 1}, "on_each_pair's_order": {"agree": 5, "disagree": 0, "too_close_to_tell": 1}, "mean_difference": -0.07, "mean_absolute_difference_as_percent_of_the_mean_size": 32.6, "mean_absolute_difference_in_changes_between_members_as_percent_of_their_mean_size": 27.3}, "RPBE against r²SCAN": {"on_each_member's_sign": {"agree": 4, "disagree": 0}, "on_each_pair's_order": {"agree": 5, "disagree": 0, "too_close_to_tell": 1}, "mean_difference": -0.005, "mean_absolute_difference_as_percent_of_the_mean_size": 7.0, "mean_absolute_difference_in_changes_between_members_as_percent_of_their_mean_size": 12.1}}}]}